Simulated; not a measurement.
{"material": "P-3m1 GeSb₄Te₇(0001) on Fm-3m CaF₂(111)", "family": "junctions of semiconductors and insulators", "design": {"substrate": "CaF2", "film": "GeSb4Te7", "fit": 1}, "method": "Our DFT code. r²SCAN+rVV10 with PAW at 480 eV and a dipole correction, on two stoichiometric slabs that meet at one interface, in vacuum. A metal's slab is about 12 Å thick, and another's about 18 to 22 Å, or less in the densest crystals. The learned potential PET-MAD, with D3, thins the strained film, relaxes each slab's far face, and searches the placings of a few stored endings. It moves a magnetic metal, and some other magnets, only as a whole, and those thin as a usual metal does. For up to three pairs of endings, DFT then relaxes up to 6 Å on each side of the interface, with the rest of the film rigid, and the same atoms of each slab alone. The values are those of the pair with the highest work of separation less the cost of its two cuts, which is the potential's less what the bare slabs gain in DFT. Band edges are the unstrained bulk crystals' in HSE06, plus spin–orbit shifts from r²SCAN in VASP where an element is as heavy as Cu (in a magnet, only with Se, Br, Te or I). They are lined up by the atoms' potentials in each slab's middle, and followed to the interface along any field there. Where a metal's carriers enter r²SCAN's own bands, they are read just behind the relaxed atoms. The crystals were relaxed once beforehand in VASP's r²SCAN+rVV10, and PET-MAD ranked their faces.", "check_against_measurements": {"summary": "The valence offsets were compared with published measurements on 103 pairs, whatever face was measured, and the conduction offsets on 40, many of them derived from measured gaps. They were 0.91 and 0.93 eV off (root mean square). Half of the valence offsets were within 0.38 eV, but 19 missed by over 1 eV, and the worst by 3.9 eV. Sorted afterwards, those with a face that is said to be made neutral by a partly filled plane, or with a warning of a field, did no better than predicting no change, and those with a gap of over 6 eV were about 1.2 eV off. The work and the dipole are unchecked. About a fifth of the library was added after this comparison: most of its magnets, ordered alloys and semimetals, every crystal of over 24 atoms, and those with Pr, Nd or a noble gas.", "properties": {"valence offset": {"bar": "missed, with a mean error in a change of 0.92 eV, against a bar of 0.35 and 1.76 for predicting no change", "least_change_taken_as_resolved": "0.95 eV"}, "conduction offset": {"bar": "missed, with a mean error in a change of 0.70 eV, against a bar of 0.35 and 1.42 for predicting no change", "least_change_taken_as_resolved": "0.95 eV"}}}, "known_limit": "Our DFT code often warns that a k-mesh, which is shifted off Γ, lacks the crystal's symmetry. For 107 bulk crystals with that warning, the HSE06 gaps were within 0.1 eV of VASP's. Its effect on the slabs is untested.", "no_result": "The band edges of bulk GeSb₄Te₇ couldn't be calculated, so no DFT was run on the interface. The electrons did not reach self-consistency.", "run_times": ["structure search with the learned potential PET-MAD and D3 (108 atoms): 161 s on 16 vCPUs (AMD EPYC).", "r²SCAN+rVV10 potentials and edges of a bulk crystal in our DFT code, 2 runs (3 to 12 atoms): 9 to 17 s each on 16 vCPUs (AMD EPYC, Intel Xeon).", "HSE06 band edges of a bulk crystal in our DFT code, 2 runs (3 to 12 atoms): 5 to 36 s each on 16 vCPUs (AMD EPYC, Intel Xeon).", "a step, with no result: 393 s on 16 vCPUs (AMD EPYC)."]}